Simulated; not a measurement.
{"property": "segregation of a dopant, solute or vacancy to a planar fault", "host": "Ti", "host_structure": "hcp", "fault": "top of the slip by 1/3[-1 2 -1 0] on (1 0 -1 0)", "guest": "Be on a site of Ti", "series": ["Guests on sites of Ti at the top of the slip by 1/3[-1 2 -1 0] on (1 0 -1 0) in hcp Ti"], "definition": "A segregation energy is that of the cell with the guest at a site, less that with it at the reference, 11.1 Å from the fault's middle. A negative one means that the fault binds the guest. The crystal has slipped by 0.35 of the vector, where its energy is highest, so a negative one lowers the barrier to slip.", "method": "r²SCAN, with plane waves and PAW, in a fixed periodic cell of 144 sites, in which the faults lie 23 Å apart and the guest 11.0 Å from its images. The learned potential PET-MAD, which knows no charge, relaxed 15 starts, with the guest or its neighbours pushed off each site. r²SCAN relaxed every atom, from each ideal site, keeping each start's symmetry, with each atomic plane's centre held sideways. The plane waves faded out smoothly about a cutoff of 360 eV, with Gaussian smearing of 0.2 eV, and energies are taken to zero width. It was relaxed on 3×3×1 k-points, and its energy is on 6×6×2. The DFT code's search for lower electronic states ran on each final structure, on the coarser mesh, and included magnetic ones. PBEsol and RPBE repeated the main sites as single points on r²SCAN's structures, at 330 and 330 eV. The structures were scaled by 0.989 for PBEsol and 1.011 for RPBE, which brings the pure host to that functional's own volume. There is no spin–orbit coupling, and no vibration or temperature. Neighbours are listed out to 3.51 Å, or to 1.22 times the nearest one's distance if that is more.", "known_errors": "These segregation energies haven't been checked against measurements. Wider or longer cells, or denser k-meshes, moved the energies of ten substitutional solutes in nonmagnetic elemental metals by 0.005 eV (5%) on average, and at most by 0.02. Larger cells weren't tried in compounds. A search with three times the starts and no symmetry changed one of 13 cases drawn at random, none of them an interstitial, by over 0.01 eV. That was Ni in TiN, by 0.06, which can leave its site in several directions. A metal's expansion is an estimate, corrected by the finer mesh's stress and a guessed stiffness, and can differ by 0.05 Å from its relaxed structure's.", "doubts": ["Some of these results are doubtful; see the notes after them."], "segregation_energy_on_the_site_nearest_the_fault's_middle_eV": {"PBEsol": 0.383, "RPBE": 0.372}, "lowest_site_near_the_fault": {"height_ang": -1.85, "segregation_energy_eV": {"PBEsol": -0.123, "RPBE": -0.181}}, "sites": [{"height_ang": -0.81, "segregation_energy_eV": {"PBEsol": 0.383, "RPBE": 0.372}, "r2SCAN": {"without_the_guest": {"neighbours_ang": "1 Ti at 2.703, 6 Ti at 2.935, 2 Ti at 2.994, 2 Ti at 3.014, 2 Ti at 3.416", "moment_muB": -0.44}, "neighbours_ang": "1 Ti at 2.655, 1 Ti at 2.668, 1 Ti at 2.731, 2 Ti at 2.800, 2 Ti at 2.808, 1 Ti at 2.942, 2 Ti at 2.968, 1 Ti at 3.160", "move_off_the_site_ang": 0.26, "moment_muB": -0.0}}, {"height_ang": -1.85, "segregation_energy_eV": {"PBEsol": -0.123, "RPBE": -0.181}, "r2SCAN": {"without_the_guest": {"neighbours_ang": "1 Ti at 2.703, 2 Ti at 2.801, 2 Ti at 2.898, 6 Ti at 2.935", "moment_muB": 0.41}, "neighbours_ang": "1 Ti at 2.561, 2 Ti at 2.613, 1 Ti at 2.781, 1 Ti at 2.786, 2 Ti at 2.832, 2 Ti at 2.897, 2 Ti at 2.925", "move_off_the_site_ang": 0.07, "moment_muB": 0.0}}, {"height_ang": -3.42, "r2SCAN": {"without_the_guest": {"neighbours_ang": "2 Ti at 2.801, 4 Ti at 2.898, 2 Ti at 2.936, 2 Ti at 2.957, 2 Ti at 2.994", "moment_muB": 0.0}, "neighbours_ang": "2 Ti at 2.742, 4 Ti at 2.782, 2 Ti at 2.856, 1 Ti at 2.865, 1 Ti at 2.877, 1 Ti at 2.925, 1 Ti at 2.973", "move_off_the_site_ang": 0.07, "moment_muB": -0.0}}, {"height_ang": -9.42, "r2SCAN": {"without_the_guest": {"neighbours_ang": "2 Ti at 2.866, 4 Ti at 2.879, 6 Ti at 2.936", "moment_muB": -0.01}, "neighbours_ang": "2 Ti at 2.779, 4 Ti at 2.796, 2 Ti at 2.863, 2 Ti at 2.876, 2 Ti at 2.881", "move_off_the_site_ang": 0.01, "moment_muB": 0.0}}, {"height_ang": 11.1, "role": "the reference", "stands_at_eV": 0.0, "r2SCAN": {"without_the_guest": {"neighbours_ang": "2 Ti at 2.866, 4 Ti at 2.876, 4 Ti at 2.936, 2 Ti at 2.943", "moment_muB": -0.0}, "neighbours_ang": "2 Ti at 2.776, 4 Ti at 2.792, 2 Ti at 2.869, 4 Ti at 2.883", "move_off_the_site_ang": 0.01, "moment_muB": 0.0}}], "clean_fault_r2SCAN": {"energy_mJ_per_m2": 294, "expansion_along_the_normal_ang": 0.18, "volume_for_each_site_ang3": 17.45}, "perfect_crystal_r2SCAN": {"space_group": "P6_3/mmc (194)", "unstrained_cell_to_which_the_indices_refer": {"a_ang": 2.936, "b_ang": 2.936, "c_ang": 4.639, "alpha": 90.0, "beta": 90.0, "gamma": 120.0}, "bulk_modulus_at_fixed_shape_and_sites_GPa": 117}, "structures_r2SCAN": {"about": "The atoms are those nearest the guest, in Å from it, with z along the fault's normal.", "cell_ang": [[5.872, -9.278, 0.0], [5.872, 9.278, 0.0], [0.44, 0.0, 23.067]], "at_a_height_of_-0.81_ang": ["Be 0.000 0.000 0.000", "Ti 0.672 0.000 2.569", "Ti -2.658 0.000 0.233", "Ti -1.239 0.000 -2.434", "Ti 1.582 2.183 -0.758", "Ti 1.582 -2.183 -0.758", "Ti -1.237 2.336 -0.946", "Ti -1.237 -2.336 -0.946", "Ti 1.620 0.000 -2.456", "Ti -0.870 2.284 1.684", "Ti -0.870 -2.284 1.684", "Ti 3.146 0.000 0.300", "Ti -2.331 0.000 2.872", "Ti 2.181 2.350 1.889", "Ti 2.181 -2.350 1.889", "Ti 0.188 2.332 -3.391", "Ti 0.188 -2.332 -3.391", "Ti 3.580 0.000 2.892", "Ti 0.197 4.622 0.121", "Ti 0.197 -4.622 0.121", "Ti -3.790 -2.314 1.773", "Ti -3.790 2.314 1.773", "Ti -4.181 0.000 -2.416", "Ti -4.152 -2.325 -0.876", "Ti -4.152 2.325 -0.876", "Ti 0.612 2.270 4.328", "Ti 0.612 -2.270 4.328", "Ti -2.741 -2.322 -3.381", "Ti -2.741 2.322 -3.381", "Ti 0.189 0.000 -5.021"], "at_the_reference": ["Be 0.000 0.000 0.000", "Ti 0.002 -2.251 -1.625", "Ti 0.002 2.251 -1.625", "Ti -1.415 -2.262 0.818", "Ti -1.415 2.262 0.818", "Ti 1.418 -2.263 0.818", "Ti 1.418 2.263 0.818", "Ti 1.406 0.000 2.500", "Ti -1.404 0.000 2.501", "Ti -2.881 0.000 -0.045", "Ti -1.475 0.000 -2.478", "Ti 1.479 0.000 -2.478", "Ti 2.884 0.000 -0.046", "Ti -2.964 -2.345 -1.702", "Ti -2.964 2.345 -1.702", "Ti 2.967 -2.345 -1.702", "Ti 2.967 2.345 -1.702", "Ti 0.002 -2.340 3.430", "Ti 0.002 2.340 3.430", "Ti 0.002 4.602 -0.010", "Ti 0.002 -4.602 -0.010", "Ti -1.459 -2.307 -4.211", "Ti -1.459 2.307 -4.211", "Ti 1.462 -2.307 -4.211", "Ti 1.462 2.307 -4.211", "Ti -2.929 -2.311 3.379", "Ti -2.929 2.311 3.379", "Ti 2.932 -2.311 3.379", "Ti 2.932 2.311 3.379", "Ti 4.394 -2.319 0.846"]}, "notes_on_the_results": {"doubts": ["r²SCAN gave the host's atoms moments of up to 0.69 μB, though it isn't a magnet, and magnetised the fault even without a guest. It tends to overstate metals' magnetism."]}, "run_times": ["r²SCAN relaxation of the perfect crystal, in the DFT code (2 atoms): 17 s on 8 vCPUs (AMD EPYC).", "r²SCAN single points of the perfect crystal, in the DFT code (18 atoms): 259 s on 8 vCPUs (AMD EPYC).", "r²SCAN relaxations and single points along a slip, in the DFT code, 2 runs (18 atoms): 1,032 to 3,156 s each on 16 vCPUs (AMD EPYC).", "a search of a guest's sites and forms on the learned potential PET-MAD (144 atoms): 30 s on 16 vCPUs (AMD EPYC).", "r²SCAN runs of the wide cell without a guest, in the DFT code, 2 runs (144 atoms): 276 to 595 s each on 16 vCPUs (AMD EPYC, Intel Xeon).", "r²SCAN relaxation and single point of a guest at one site, in the DFT code, 5 runs (144 atoms): 6,535 to 16,105 s each on 32 vCPUs (AMD EPYC 9755, Intel Xeon).", "PBEsol search for the perfect crystal's volume, in the DFT code (2 atoms): 5 s on 8 vCPUs (AMD EPYC).", "PBEsol single points on r²SCAN's structures, in the DFT code, 3 runs (144 atoms): 909 to 2,165 s each on 16 vCPUs (Intel Xeon).", "RPBE search for the perfect crystal's volume, in the DFT code (2 atoms): 7 s on 8 vCPUs (AMD EPYC).", "RPBE single points on r²SCAN's structures, in the DFT code, 3 runs (144 atoms): 1,023 to 1,838 s each on 16 vCPUs (Intel Xeon, Intel Xeon 6975P-C)."]}